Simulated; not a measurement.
{"series": "Thermal ALD from IrF6 and H2O", "what_changes": "the film or its face", "about": "These values are gathered from the members' own records, and the series may have further members that aren't given here. A pair of members is compared in the methods that have both. The methods disagree on it if two put it in opposite orders, each by more than any stated margin, and it's otherwise too close to tell if one is within that margin. Signs are counted likewise. A percentage is null where the mean size is within the margin. Agreement between methods doesn't show that they're right.", "quantities": [{"quantity": "the width of the film's window of self-limited growth up to 400 °C, in K (25 for each temperature in it)", "methods_and_checks": ["Our own mean-field simulations of thermal ALD on one face of the film, every 25 °C from 50 to 650 °C, with rate constants from plane-wave DFT: rev-vdW-DF2's structures and vibrations, and each functional's single points. Doses are 10 Pa of the precursor for 2 s and 100 Pa of each co-reactant for 10 s. optB88-vdW is close kin to rev-vdW-DF2, and RPBE has no dispersion, which can give a molecule a false barrier to landing. The model has only the film's own surface and buries free carbon only where a quantity says so, so it can miss the decomposition that ends a real window. It assumes that by-products never return, so that an uphill cycle can run, that a dose of Si or B limits itself, and that just one layer of a compound film can react in a cycle, and mixes freely. It also assumes that H and a co-reactant's own species don't crowd the precursor's, though in DFT's layers they do. Many windows rest on that, so a note gives rev-vdW-DF2's value with shared crowding where it differs. Each cycle has its own list of steps, whose choice can change a carbon-bearing precursor's growth hundreds of times, and decide whether there is any. A full layer can jam, since a step's products need their whole size in it, which can give a false lack of growth. Growth can be very sensitive to those sizes: making one residue 7% smaller cut one cycle's a hundredfold, and giving fragments that differ only in H their own sizes, in place of one, moved some onsets by over 200 K, in several functionals alike. Growth counts as the film's where it's near its composition, the precursor doesn't go on depositing with its residues, and no one foreign solid stays favoured, with over one atom a nm² of its foreign elements on the face, through all the doses (in unlimited growth, the precursor's) of the last cycle, or of most of the last ones where they swing. One usually is after some dose, so a real film may be impure. Growth doesn't count as self-limited where a longer dose of the precursor, or of a co-reactant with Al or Zn, was found to raise the deposit steeply, to several layers. All four functionals put every checked deposition from a halide, a carbonyl or RuO4 too far uphill, by about half of its enthalpy's mean size, so a lack of growth, or etching, may be false even where they agree. This model missed our pass mark against published processes (70% of each outcome right, and temperatures within 50 K, better than guessing their median and 75% in order). So did an earlier version, whose cases guided its changes. It ran at its own doses, on flat faces, and is fitted to no case, but wasn't built blind to any. Growth counted, self-limited or not, at any temperature that the paper tried, unless one foreign solid stayed favoured. The figures are rev-vdW-DF2's. Its new cases are too few for a pass. Of 6 processes that grew the metal, it grew it in 3, but all of those are just old cases with one more dose. In 6 that grew an oxide or a nitride, it grew no metal, but nothing else either. For 7 precursors, its temperatures of decomposition were a mean 219 K from the published ones (42% of the absolute temperature; +162 K with its sign), or 120 K (23%; +40 K) if their carbon can become graphite, against 85 K for guessing their median. Many of the published ones are only upper bounds, and one is disputed. On the old cases, which are no test of the changes, it grew the metal in 19 of the 24 that did (RPBE in 4, and rev-vdW-DF2 in 2 if every adsorbate crowds every other), and wrongly in 3 of the 11 that didn't. It was off by 78 K (16%; +58 K) in 18 lowest reported temperatures of growth, against 47 K for guessing, and by 267 K (50%; +255 K) in 8 of decomposition, or 126 K (24%; +37 K) with graphite, against 86 K. Temperatures outside 50 to 650 °C count as those ends, and without graphite 9 of the 15 precursors didn't decompose below 650 °C. Most of the processes that grew the metal burn the ligands of Ru, Rh or Ir, and none confirms the model's growth from a chloride, or of a silicide or an aluminide. The model also missed our pass mark on published processes for Co, Cu, Ni, Pt, W and four nitrides, with no silicide or aluminide among them. They were listed beforehand, but the model was then changed after runs on closely related cycles, and a few weren't calculated. In rev-vdW-DF2 it grew the metal in 13 of 15 that did (7 if every adsorbate crowds every other, and 4 in RPBE), though two of those were only a Cu precursor's own decomposition. The count stayed at 13 until more of nitrogen's steps were added, which made it 14, but that came after these results had been seen, so the gain is no test. It grew the metal in just 2 of 12 more that had been set aside as poorer tests. It grew a conducting nitride in 2 of 10 that did, and only from 450 °C. Of 28 that gave an oxide, another nitride or nothing, it wrongly grew the conductor in 11 (4 with that crowding), and nothing in 14. With O₂ or O₃ as the only co-reactant, all 12 processes of Co, Cu, Ni and W really gave oxides, but it gave the metal in 7. It was off by a mean 122 K (23% of the absolute temperature; +89 K with its sign) in 11 lowest reported temperatures of growth, most of all on the nitrides, against 79 K for guessing their median. In 11 temperatures of decomposition, many only bounds and none on Cu or Ni, it was off by 264 K (51%; +264 K), or 135 K (26%; +84 K) with graphite, against 66 K. Those figures count as 650 °C the 2 that didn't grow below that, and the 7 that didn't decompose (1 with graphite)."], "members": [{"member": "Ir(100)", "rev-vdW-DF2": 0.0, "r²SCAN+rVV10": 0.0, "optB88-vdW": 0.0, "RPBE": 0.0}, {"member": "Ir(111)", "note": "Up to 400 °C the film is etched as IrF4 in only some functionals (350 to 400 °C in RPBE), so that may be their error.", "rev-vdW-DF2": 0.0, "r²SCAN+rVV10": 0.0, "optB88-vdW": 0.0, "RPBE": 0.0}, {"member": "Ir(211)", "note": "In the model all sites are alike, and each fragment and top has the best place that was found, so on this face every site can act as the step's edge, and the terraces have no paths of their own. Near or below the simulated amounts of O*, DFT's layers rebuild the face or react, so their saturation is unsure, and a real face may go on reacting.", "rev-vdW-DF2": 0.0, "r²SCAN+rVV10": 0.0, "optB88-vdW": 0.0, "RPBE": 0.0}], "agreement": {"margin": 25.0, "all methods but RPBE": {"on_each_member's_sign": {"agree": 0, "disagree": 0, "too_close_to_tell": 3}, "on_each_pair's_order": {"agree": 0, "disagree": 0, "too_close_to_tell": 3}}, "all methods": {"on_each_member's_sign": {"agree": 0, "disagree": 0, "too_close_to_tell": 3}, "on_each_pair's_order": {"agree": 0, "disagree": 0, "too_close_to_tell": 3}}, "r²SCAN+rVV10 against rev-vdW-DF2": {"on_each_member's_sign": {"agree": 0, "disagree": 0, "too_close_to_tell": 3}, "on_each_pair's_order": {"agree": 0, "disagree": 0, "too_close_to_tell": 3}, "mean_difference": 0.0, "mean_absolute_difference_as_percent_of_the_mean_size": null, "mean_absolute_difference_in_changes_between_members_as_percent_of_their_mean_size": null}, "optB88-vdW against rev-vdW-DF2": {"on_each_member's_sign": {"agree": 0, "disagree": 0, "too_close_to_tell": 3}, "on_each_pair's_order": {"agree": 0, "disagree": 0, "too_close_to_tell": 3}, "mean_difference": 0.0, "mean_absolute_difference_as_percent_of_the_mean_size": null, "mean_absolute_difference_in_changes_between_members_as_percent_of_their_mean_size": null}, "RPBE against rev-vdW-DF2": {"on_each_member's_sign": {"agree": 0, "disagree": 0, "too_close_to_tell": 3}, "on_each_pair's_order": {"agree": 0, "disagree": 0, "too_close_to_tell": 3}, "mean_difference": 0.0, "mean_absolute_difference_as_percent_of_the_mean_size": null, "mean_absolute_difference_in_changes_between_members_as_percent_of_their_mean_size": null}}}]}